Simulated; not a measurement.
{"formula": "BaCrO4", "space_group": "P2_1/c", "property": "Bader charges", "method": {"name": "r²SCAN, with Bader's analysis of the density", "program": "our DFT code", "known_error": "In our tests on over 100 crystals, our DFT code's and VASP's mean charges of an element differed by 0.01 e in the median, and by about 0.3 e at most, in perchlorates, where our DFT code's match a calculation with all the electrons."}, "notes": ["Sites are numbered by element in the order of the structure's list, and are given only where an element's atoms differ by 0.05 e or more.", "A Bader charge is not an oxidation state: in a salt it's usually smaller, and in an alloy it also counts how the atoms share the space.", "Our own script averages the atoms' charges, and gives any maximum of the density on a bond between two like atoms of a non-metal or metalloid to those atoms.", "The remaining notes are on the crystal's structure and ground state.", "In a chromate or an alkali metal's vanadate, the gap in r²SCAN can be too wide, as four were by 15 to 23% in our tests."], "structure": {"cell": {"a": 7.006, "b": 7.715, "c": 9.024, "beta": 127.08}, "sites": [["Ba", "4e", 0.1723, 0.1623, 0.2752], ["Cr", "4e", 0.3039, 0.6704, 0.1935], ["O", "4e", 0.1102, 0.669, 0.6216], ["O", "4e", 0.2112, 0.5128, 0.2573], ["O", "4e", 0.3131, 0.6122, 0.0233], ["O", "4e", 0.4251, 0.2298, 0.1353]], "relaxed_in": "r²SCAN", "starting_structure": "a guess, made by putting other elements into another crystal's structure, and relaxing or resizing it with learned potentials"}, "values": {"mean_charges_e": {"Ba": 1.7, "Cr": 2.18, "O": -0.97}, "charges_of_unlike_sites_e": {"O1": -1.0, "O2": -0.96, "O3": -0.96, "O4": -0.95}, "mean_basin_volumes_Å3": {"Ba": 23.5, "Cr": 7.2, "O": 16.6}}, "ground_state": {"method": "r²SCAN", "program": "our DFT code", "energy_above_hull_meV_per_atom": 0, "magnetic_order": "none"}, "run_times": {"this_property": ["Our DFT code, r²SCAN single point with Bader charges (24 atoms, 96 k-points): 14 s on 16 vCPUs (AMD EPYC)."]}}